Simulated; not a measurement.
{"formula": "WPt9Ga2", "space_group": "P4/mmm", "property": "Bader charges", "method": {"name": "r²SCAN, with Bader's analysis of the density", "program": "our DFT code", "known_error": "In our tests on over 100 crystals, our DFT code's and VASP's mean charges of an element differed by 0.01 e in the median, and by about 0.3 e at most, in perchlorates, where our DFT code's match a calculation with all the electrons."}, "notes": ["A Bader charge is not an oxidation state: in a salt it's usually smaller, and in an alloy it also counts how the atoms share the space.", "Our own script averages the atoms' charges, and gives any maximum of the density on a bond between two like atoms of a non-metal or metalloid to those atoms.", "Electrons between the atoms, as in an electride, count as an atom's unless the density has a maximum there.", "The values leave out spin–orbit coupling."], "values": {"mean_charges_e": {"W": 1.45, "Pt": -0.37, "Ga": 0.95}, "mean_basin_volumes_Å3": {"W": 12.3, "Pt": 16.4, "Ga": 10.7}}, "structure": {"cell": {"a": 3.925, "c": 11.771}, "sites": [["W", "1a", 0, 0, 0], ["Pt", "1c", 0.5, 0.5, 0], ["Pt", "2e", 0, 0.5, 0.5], ["Pt", "2h", 0.5, 0.5, 0.331], ["Pt", "4i", 0, 0.5, 0.1623], ["Ga", "2g", 0, 0, 0.3431]], "relaxed_in": "r²SCAN", "starting_structure": "a guess, made by putting other elements into a structure that a learned potential had relaxed, and scaling its cell"}, "ground_state": {"method": "r²SCAN", "program": "our DFT code", "energy_above_hull_meV_per_atom": 22, "magnetic_order": "none"}, "run_times": {"this_property": ["Our DFT code, r²SCAN single point with Bader charges (12 atoms, 648 k-points): 55 s on 4 vCPUs (Intel Xeon)."]}}